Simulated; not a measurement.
{"formula": "LuGaTeO6", "space_group": "P312", "property": "effective masses", "method": {"name": "r²SCAN without spin–orbit coupling or phonons, as the bare bands' conductivity masses, averaged over each edge's carriers at 300 K", "program": "The DFT code and BoltzTraP2 26.3.1", "known_error": "We have no test on bands as narrow as its holes', whose masses depend strongly on the functional, and whose real carriers often hop as small polarons, while in our tests the electrons' masses of 12 semiconductors were 8% off HSE06's."}, "notes": ["A carrier's mass is the harmonic mean over directions.", "The distance to the next band is the least at one k-point, among the states within 0.1 eV of the edge.", "r²SCAN puts lutetium's filled 4f level too high, so it may form the valence top here or mix into it, where a real crystal's doesn't.", "Coordinates of k are in the reciprocal axes of the conventional cell.", "The remaining notes are on the crystal's structure and ground state.", "The gap in r²SCAN is typically 20 to 30% too narrow, by our tests."], "structure": {"cell": {"a": 5.082, "c": 4.784}, "sites": [["Lu", "1a", 0, 0, 0], ["Ga", "1d", "1/3", "2/3", 0.5], ["Te", "1f", "2/3", "1/3", 0.5], ["O", "6l", 0.3625, 0.0082, 0.2766]], "relaxed_in": "r²SCAN", "starting_structure": "a guess, made by putting other elements into another crystal's structure, and relaxing or resizing it with learned potentials"}, "values": {"electron_mass_mₑ": 0.44, "electron_masses_by_direction_mₑ": {"in the ab plane": 0.42, "along c": 0.46}, "electron_density_of_states_mass_mₑ": 0.42, "effective_density_of_conduction_states_at_300_K_per_cm3": 6.9e+18, "conduction_bottom_at": "Γ", "distance_to_the_next_conduction_band_eV": 3.48, "hole_mass_mₑ": 5.4, "hole_masses_by_direction_mₑ": {"in the ab plane": 8.7, "along c": 3.0}, "hole_density_of_states_mass_mₑ": 16, "effective_density_of_valence_states_at_300_K_per_cm3": 1.6e+21, "valence_top_at": "near k = (0.33, 0, 0)", "distance_to_the_next_valence_band_eV": 0.0}, "ground_state": {"method": "r²SCAN", "program": "dft", "energy_above_hull_meV_per_atom": 0, "magnetic_order": "none"}, "run_times": {"this_property": ["r²SCAN single point with band energies, 2 runs (9 atoms, 96 k-points): 9 s (bands at 41 k-points) and 16 s (bands at 70 k-points) on 4 vCPUs.", "r²SCAN single point with band energies, 3 runs (9 atoms, 96 k-points): from 6 s (bands at 296 k-points) to 12 s (bands at 320 k-points) on 16 vCPUs, summing to 27 s.", "BoltzTraP2, band interpolation and Boltzmann transport (9 atoms, 5 bands, 367 irreducible k-points): 8 s on 4 vCPUs (Intel Xeon).", "Together these used 9.4 vCPU-minutes."]}}